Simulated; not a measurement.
{"series": "Adsorption of compounds of Ru on Si(100)-(2×1), with one Cl on each dimer atom, beyond DFT", "what_changes": "the ligands", "about": "These values are gathered from the members' own records, and the series may have further members that aren't given here. A pair of members is compared in the methods that have both. The methods disagree on it if two put it in opposite orders, each by more than any stated margin, and it's otherwise too close to tell if one is within that margin. Signs are counted likewise. A percentage is null where the mean size is within the margin. Agreement between methods doesn't show that they're right.", "quantities": [{"quantity": "adsorption energy, in eV", "methods_and_checks": ["Plane-wave PAW DFT, with one adsorbate in a periodic slab's cell. A learned potential proposed the poses, r²SCAN+rVV10 relaxed the best, and the other functionals took its lowest structure, which they relaxed again on metals and left as it was elsewhere, so another form may be lower in them. Each value is for the lowest structure found in which the adsorbate stays whole, counted from the clean slab and the free adsorbate, and is negative for binding. A member that reacted in every start, or in effect in its lowest structure, is missing. Reactions weren't searched for and no barrier was calculated, so a member with no remark on a lower product may be only metastable too. Members can also differ in their cell, as each one's coverage shows, and unlike surfaces in their slab's thickness and in how fully they're ended. The methods beyond DFT are single points on r²SCAN+rVV10's structures. The RPA takes the whole slab and PBEsol's orbitals, and rSE adds renormalised single excitations. A CCSD(T)-corrected value is RPA+rSE's on the slab, or failing that r²SCAN+rVV10's, plus CCSD(T)'s difference from it on a capped cluster."], "members": [{"member": "RuO4", "note": "0.8 per nm²; O bonded to the surface's Si at 1.69 Å, with 1 Si–Si and 1 Si–Cl bonds of the slab opened; the search also met a lower product of a reaction, at -7.26 eV in r²SCAN+rVV10; in r²SCAN+rVV10 its class is unchecked against measurements; in CCSD(T) its class is unchecked against measurements", "CCSD(T)-corrected": -2.3, "RPA+rSE": -2.36, "RPA": -1.95, "r²SCAN+rVV10": -1.81, "rev-vdW-DF2": -1.46, "RPBE-D3": -1.0, "HSE06-D3": -2.45, "ωB97M-V": -3.22}, {"member": "RuCp2", "note": "0.8 per nm²; no bond to the surface; in r²SCAN+rVV10 its class is unchecked against measurements; in CCSD(T) its class is unchecked against measurements", "CCSD(T)-corrected": -0.57, "RPA+rSE": -0.58, "RPA": -0.43, "r²SCAN+rVV10": -0.55, "rev-vdW-DF2": -0.47, "RPBE-D3": -0.47, "HSE06-D3": -0.55, "ωB97M-V": -0.61}], "agreement": {"margin": 0.05, "all methods": {"on_each_member's_sign": {"agree": 2, "disagree": 0}, "on_each_pair's_order": {"agree": 1, "disagree": 0}}, "RPA+rSE against CCSD(T)-corrected": {"on_each_member's_sign": {"agree": 2, "disagree": 0}, "on_each_pair's_order": {"agree": 1, "disagree": 0}, "mean_difference": -0.035, "mean_absolute_difference_as_percent_of_the_mean_size": 2.4, "mean_absolute_difference_in_changes_between_members_as_percent_of_their_mean_size": 2.9}, "RPA against CCSD(T)-corrected": {"on_each_member's_sign": {"agree": 2, "disagree": 0}, "on_each_pair's_order": {"agree": 1, "disagree": 0}, "mean_difference": 0.245, "mean_absolute_difference_as_percent_of_the_mean_size": 17.1, "mean_absolute_difference_in_changes_between_members_as_percent_of_their_mean_size": 12.1}, "r²SCAN+rVV10 against CCSD(T)-corrected": {"on_each_member's_sign": {"agree": 2, "disagree": 0}, "on_each_pair's_order": {"agree": 1, "disagree": 0}, "mean_difference": 0.255, "mean_absolute_difference_as_percent_of_the_mean_size": 17.8, "mean_absolute_difference_in_changes_between_members_as_percent_of_their_mean_size": 27.2}, "rev-vdW-DF2 against CCSD(T)-corrected": {"on_each_member's_sign": {"agree": 2, "disagree": 0}, "on_each_pair's_order": {"agree": 1, "disagree": 0}, "mean_difference": 0.47, "mean_absolute_difference_as_percent_of_the_mean_size": 32.8, "mean_absolute_difference_in_changes_between_members_as_percent_of_their_mean_size": 42.8}, "RPBE-D3 against CCSD(T)-corrected": {"on_each_member's_sign": {"agree": 2, "disagree": 0}, "on_each_pair's_order": {"agree": 1, "disagree": 0}, "mean_difference": 0.7, "mean_absolute_difference_as_percent_of_the_mean_size": 48.8, "mean_absolute_difference_in_changes_between_members_as_percent_of_their_mean_size": 69.4}, "HSE06-D3 against CCSD(T)-corrected": {"on_each_member's_sign": {"agree": 2, "disagree": 0}, "on_each_pair's_order": {"agree": 1, "disagree": 0}, "mean_difference": -0.065, "mean_absolute_difference_as_percent_of_the_mean_size": 5.9, "mean_absolute_difference_in_changes_between_members_as_percent_of_their_mean_size": 9.8}, "ωB97M-V against CCSD(T)-corrected": {"on_each_member's_sign": {"agree": 2, "disagree": 0}, "on_each_pair's_order": {"agree": 1, "disagree": 0}, "mean_difference": -0.48, "mean_absolute_difference_as_percent_of_the_mean_size": 33.4, "mean_absolute_difference_in_changes_between_members_as_percent_of_their_mean_size": 50.9}}}]}